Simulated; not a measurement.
{"formula": "BaCa4", "space_group": "R-3m", "property": "magnetic ground state among collinear orders", "method": {"name": "r²SCAN", "program": "dft", "known_error": "On metals with no moment on V to Ni or in an f shell in our tests, it told rightly whether a magnet has a net moment or is an antiferromagnet in 4 of 7, gave moments to 7 of 18 that have no magnetic order, and made weak magnets' moments several times too large. Its competing phases and elements may have used any of our builds. Put on one zero, their energies agreed within 0.13 meV per atom in nine of ten, but about one magnetic run in fifty ended in another state."}, "notes": ["The moments are spins alone, and a site's is that within a sphere whose radius is about 0.4 of its atom's shortest bond."], "caution": "Some of these results are doubtful; see the notes after them.", "structure": {"cell": {"a": 4.027, "c": 50.166}, "sites": [["Ba", "3a", 0, 0, 0], ["Ca", "6c", 0, 0, 0.1988], ["Ca", "6c", 0, 0, 0.4039]], "relaxed_in": "r²SCAN", "starting_structure": "a guess, made by putting other elements into another crystal's structure, and relaxing or resizing it with learned potentials"}, "values": {"magnetic_order": "antiferromagnetic", "kind_of_order_is_decided_in_this_method": true, "net_moment_μB_per_formula_unit": 0.0}, "ground_state": {"method": "r²SCAN", "program": "dft", "energy_above_hull_meV_per_atom": 21}, "notes_on_the_results": {"notes": ["By their coarse meshes of k-points, the list's energies can be several meV off.", "Spins are parallel out to 16.11 Å, and opposed in all of the Ba–Ba pairs at 16.88 Å and in all at 17.36 Å. The spins form alternating (001) layers, 16.7 Å apart. Only some starts reach its moments, and DFT often gives such a metal moments that the real one lacks, so this one's may not be real.", "This is the lowest state found from five collinear starts. The list's distances and energies, per Ba, are from rougher runs with fewer k-points, on the structure relaxed from parallel spins. With the two compared states relaxed and with the full k-points, this state lies 37 meV per Ba below parallel spins."]}}